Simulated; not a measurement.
{"property": "energy of slip along a plane", "host": "NiAl", "host_structure": "B2", "slip": "slip by [0 0 1] on (1 1 0)", "condition": "+3% of normal strain", "series": ["The slip by [0 0 1] on (1 1 0) in B2 NiAl, by normal strain"], "definition": "It's the generalised stacking-fault energy: the excess over the perfect crystal, for each unit of area, as the crystal above a plane slips on that below. Its highest value is the unstable fault energy, and isn't a dislocation's Peierls barrier. On the straight path the atoms and the cell relax only along the normal. Its second half mirrors its first. On the free path they also relax sideways, at right angles to the vector. No atom relaxes along the vector, and the plane keeps its smallest cell, so a lower route may exist. The strain lies along the normal, with the plane's lattice held. Every functional's energy is at r²SCAN's constant normal stress, and counts the work done against that, which is most of the strain's effect, so their agreement on it says little.", "method": "r²SCAN, with plane waves and PAW, in a leaning periodic cell of 22 atoms with no vacuum, and one slip plane in its 23 Å. The learned potential PET-MAD mapped 121 shifts, up to 1.0 Å to either side of the straight path, in the unstrained neutral crystal. Its lowest route gave the free path's starts. The plane waves faded out smoothly about a cutoff of 480 eV, with Gaussian smearing of 0.2 eV, and energies are taken to zero width. It was relaxed on 12×8×2 (generalised) k-points, and its energy is on 20×14×2 (generalised). The DFT code's search for lower electronic states ran on each final structure, and included magnetic ones. PBEsol, RPBE and LDA repeated the highest points as single points on r²SCAN's structures, at 360, 360 and 360 eV. The structures were scaled by 0.999 for PBEsol, 1.018 for RPBE and 0.989 for LDA, which brings the pure host to that functional's own volume. There is no spin–orbit coupling, and no vibration or temperature. Neighbours are listed out to 3.03 Å, or to 1.22 times the nearest one's distance if that is more.", "known_errors": "The energy of slip hasn't been checked against measurements. Cells half as long again moved six curves' tops by 0.3% on average. A search on a wider grid, with about four times the points, found no lower unbroken path for any of 20 curves drawn at random. The effect of strain or of carriers hasn't been checked against measurements.", "geometry_r2SCAN": {"vector_in_the_printed_cells_ang": [-2.864, 0.0, 0.0], "its_length_ang": 2.864, "gap_between_the_atomic_planes_ang": 2.086}, "straight_path": {"highest_energy_mJ_per_m2": {"r2SCAN": 1111, "PBEsol": 971, "RPBE": 824, "LDA": 996}, "agreement": "The methods agree on the sign. They span 287, or 29% of their mean size.", "its_share_of_the_vector": 0.5, "steepest_slope_r2SCAN_GPa": 13.16, "curve_r2SCAN": {"share_of_the_vector": [0.1, 0.2, 0.3, 0.4, 0.5], "energy_mJ_per_m2": [183, 547, 859, 1055, 1111], "restoring_stress_GPa": [11.32, 12.58, 8.97, 4.61, 0.0], "expansion_along_the_normal_ang": [0.05, 0.16, 0.28, 0.37, 0.4], "shortest_distance_across_the_plane_ang": ["Al–Ni 2.43", "Ni–Al 2.44", "Al–Ni 2.49", "Ni–Al 2.53", "Al–Ni 2.54"]}, "at_the_highest_point_r2SCAN": {"on_the_coarser_mesh_mJ_per_m2": 1102, "nearest_inequivalent_atoms": [{"element": "Ni", "height_ang": -1.53, "neighbours_ang": "2 Al at 2.434, 4 Al at 2.493, 1 Al at 2.542, 2 Ni at 2.774, 2 Ni at 2.864", "bader_charge_e": -1.89}, {"element": "Al", "height_ang": -1.27, "neighbours_ang": "4 Ni at 2.493, 1 Ni at 2.542, 2 Ni at 2.584, 2 Al at 2.864, 2 Al at 3.007", "bader_charge_e": 1.67}, {"element": "Al", "height_ang": 1.02, "neighbours_ang": "4 Ni at 2.493, 1 Ni at 2.542, 2 Ni at 2.584, 2 Al at 2.864, 2 Al at 3.007", "bader_charge_e": 1.67}, {"element": "Ni", "height_ang": 1.27, "neighbours_ang": "2 Al at 2.434, 4 Al at 2.493, 1 Al at 2.542, 2 Ni at 2.774, 2 Ni at 2.864", "bader_charge_e": -1.89}, {"element": "Ni", "height_ang": 3.17, "neighbours_ang": "4 Al at 2.481, 2 Al at 2.557, 2 Al at 2.584, 2 Ni at 2.774, 2 Ni at 2.864, 2 Ni at 2.934", "bader_charge_e": -1.62}, {"element": "Al", "height_ang": 3.24, "neighbours_ang": "2 Ni at 2.434, 4 Ni at 2.481, 2 Ni at 2.501, 2 Al at 2.864, 2 Al at 2.878, 2 Al at 3.007", "bader_charge_e": 1.91}], "cell_ang": [[2.864, 0.0, 0.0], [0.0, 4.05, 0.0], [-1.432, -2.025, 23.341]], "atoms_ang": ["Ni 0.000 2.025 0.916", "Al 1.432 0.000 0.917", "Ni 0.000 0.000 2.997", "Al 1.432 2.025 3.001", "Ni 0.000 2.025 5.086", "Al 1.432 0.000 5.091", "Ni 0.000 0.000 7.209", "Al 1.432 2.025 7.136", "Ni 0.000 2.025 9.104", "Al 1.432 0.000 9.360", "Ni 1.432 0.000 11.902", "Al 0.000 2.025 11.646", "Ni 1.432 2.025 13.797", "Al 0.000 0.000 13.869", "Ni 1.432 0.000 15.920", "Al 0.000 2.025 15.915", "Ni 1.432 2.025 18.008", "Al 0.000 0.000 18.005", "Ni 1.432 0.000 20.090", "Al 0.000 2.025 20.089", "Ni 1.432 2.025 22.173", "Al 0.000 0.000 22.173"]}}, "free_path": {"highest_energy_mJ_per_m2": {"r2SCAN": 670, "PBEsol": 613, "RPBE": 516, "LDA": 641}, "agreement": "The methods agree on the sign. They span 154, or 25% of their mean size.", "its_share_of_the_vector": 0.3, "curve_r2SCAN": {"share_of_the_vector": [0.1, 0.2, 0.3, 0.4, 0.5, 0.6, 0.7, 0.8, 0.9], "energy_mJ_per_m2": [188, 543, 670, 565, 472, 565, 670, 543, 188], "restoring_stress_GPa": [11.34, 10.45, -1.14, -5.06, 0.0, 5.06, 1.14, -10.45, -11.34], "expansion_along_the_normal_ang": [0.04, 0.14, 0.15, 0.11, 0.08, 0.11, 0.15, 0.14, 0.04], "move_to_the_side_ang": [0.02, -0.31, -0.82, -1.08, -1.17, -1.08, -0.82, -0.31, 0.02], "shortest_distance_across_the_plane_ang": ["Ni–Al 2.43", "Ni–Al 2.45", "Al–Ni 2.52", "Al–Ni 2.55", "Al–Ni 2.55", "Al–Ni 2.55", "Al–Ni 2.52", "Ni–Al 2.45", "Ni–Al 2.43"]}, "at_the_highest_point_r2SCAN": {"on_the_coarser_mesh_mJ_per_m2": 674, "nearest_inequivalent_atoms": [{"element": "Al", "height_ang": -3.2, "neighbours_ang": "2 Ni at 2.477, 2 Ni at 2.483, 2 Ni at 2.513, 2 Ni at 2.528, 2 Al at 2.864, 1 Al at 2.878, 2 Al at 2.890, 1 Al at 2.927", "bader_charge_e": 1.87}, {"element": "Ni", "height_ang": -3.19, "neighbours_ang": "2 Al at 2.477, 2 Al at 2.483, 2 Al at 2.496, 2 Al at 2.540, 2 Ni at 2.864, 1 Ni at 2.881, 1 Ni at 2.887, 1 Ni at 2.892, 1 Ni at 2.935", "bader_charge_e": -1.88}, {"element": "Al", "height_ang": -1.15, "neighbours_ang": "2 Ni at 2.464, 4 Ni at 2.497, 1 Ni at 2.519, 1 Al at 2.727, 2 Al at 2.864, 1 Al at 2.878, 1 Al at 2.889", "bader_charge_e": 1.74}, {"element": "Ni", "height_ang": -1.13, "neighbours_ang": "2 Al at 2.464, 2 Al at 2.497, 2 Al at 2.513, 1 Al at 2.519, 1 Ni at 2.688, 2 Ni at 2.864, 1 Ni at 2.881, 1 Ni at 2.892", "bader_charge_e": -1.72}, {"element": "Ni", "height_ang": 1.15, "neighbours_ang": "2 Al at 2.463, 2 Al at 2.497, 2 Al at 2.513, 1 Al at 2.519, 1 Ni at 2.688, 2 Ni at 2.864, 1 Ni at 2.880, 1 Ni at 2.894", "bader_charge_e": -1.72}, {"element": "Al", "height_ang": 1.16, "neighbours_ang": "2 Ni at 2.463, 4 Ni at 2.497, 1 Ni at 2.519, 1 Al at 2.727, 2 Al at 2.864, 1 Al at 2.878, 1 Al at 2.888", "bader_charge_e": 1.74}], "cell_ang": [[2.864, 0.0, 0.0], [0.0, 4.05, 0.0], [-0.859, -1.205, 23.093]], "atoms_ang": ["Ni 0.000 2.008 0.964", "Al 1.432 -0.016 0.960", "Ni 0.000 -0.012 3.041", "Al 1.432 2.014 3.049", "Ni 0.000 2.022 5.135", "Al 1.432 -0.009 5.129", "Ni 0.000 -0.037 7.226", "Al 1.432 1.991 7.218", "Ni 0.000 1.979 9.283", "Al 1.432 -0.025 9.271", "Ni 2.005 0.845 11.564", "Al 0.573 2.850 11.577", "Ni 2.005 2.860 13.621", "Al 0.573 0.832 13.628", "Ni 2.005 0.800 15.711", "Al 0.573 2.831 15.719", "Ni 2.005 2.835 17.806", "Al 0.573 0.809 17.798", "Ni 2.005 0.815 19.883", "Al 0.573 2.839 19.887", "Ni 2.005 2.834 21.970", "Al 0.573 0.809 21.970"]}}, "perfect_crystal_r2SCAN": {"space_group": "Pm-3m (221)", "unstrained_cell_to_which_the_indices_refer": {"a_ang": 2.864, "b_ang": 2.864, "c_ang": 2.864, "alpha": 90.0, "beta": 90.0, "gamma": 90.0}, "bulk_modulus_at_fixed_shape_and_sites_GPa": 176, "stress_xx_yy_zz_GPa_tension_positive": [3.9, 1.5, 8.8], "atoms": [{"element": "Ni", "neighbours_ang": "4 Al at 2.480, 4 Al at 2.530, 2 Ni at 2.864, 4 Ni at 2.907", "bader_charge_e": -1.84}, {"element": "Al", "neighbours_ang": "4 Ni at 2.480, 4 Ni at 2.530, 2 Al at 2.864, 4 Al at 2.907", "bader_charge_e": 1.84}]}, "run_times": ["r²SCAN relaxation of the perfect crystal, in the DFT code (2 atoms): 16 s on 8 vCPUs (AMD EPYC).", "a search of paths of slip on the learned potential PET-MAD (12 atoms): 20 s on 16 vCPUs (Intel Xeon).", "r²SCAN single points of the perfect crystal, in the DFT code (22 atoms): 243 s on 8 vCPUs (AMD EPYC).", "r²SCAN relaxations and single points along a slip, in the DFT code, 3 runs (22 atoms): 306 to 4,052 s each on 16 vCPUs (AMD EPYC, AMD EPYC 9755, Intel Xeon 6975P-C).", "PBEsol search for the perfect crystal's volume, in the DFT code (2 atoms): 5 s on 8 vCPUs (AMD EPYC).", "PBEsol single points on r²SCAN's structures, in the DFT code (22 atoms): 313 s on 16 vCPUs (Intel Xeon).", "RPBE search for the perfect crystal's volume, in the DFT code (2 atoms): 7 s on 8 vCPUs (AMD EPYC).", "RPBE single points on r²SCAN's structures, in the DFT code (22 atoms): 335 s on 16 vCPUs (Intel Xeon 6975P-C).", "LDA search for the perfect crystal's volume, in the DFT code (2 atoms): 6 s on 8 vCPUs (AMD EPYC).", "LDA single points on r²SCAN's structures, in the DFT code (22 atoms): 284 s on 16 vCPUs (AMD EPYC 9755)."]}